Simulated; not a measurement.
{"reaction": "CoCp(CO) + Si(CH3)(OSiH3)3 → Co(Si(OSiH3)3)(CH3)Cp(CO)", "site": "Si(CH3)(OSiH3)3 stands for a methyl. The surface is a low-k SiOCH.", "fragment": "CoCp(CO) is a fragment of the precursor CoCp(CO)2, and the cost of making it is left out.", "what": "Oxidative addition. It breaks Si–C, and makes Co–Si and Co–C.", "abbreviations": {"Cp": "cyclopentadienyl, C5H5"}, "about": "In area-selective deposition, unwanted growth often starts at a few sites or flaws of the surface that should stay bare. This is one first reaction at such a site, of a precursor, a fragment of one, an inhibitor, a co-reactant or a by-product. The second reactant is a small molecule that stands for one site of a surface, and its other groups only cap the bonds that would go on into the solid. It's free in the gas, so it lacks the solid's stiffness, crowding and neighbouring sites, and a cap that bends round and binds can set a value or a trend. Each molecule is taken as a monomer, though some dimerise, as many of Al's do. The entropies and rates are those of two free molecules, so they don't give a chance of sticking to a surface. The reaction was listed by rule, so the same pair may react faster in another way, and its molecules may never have been made. A complex may be held by a cap, and needn't be the lowest. Formulas show which atoms were joined at the start, and no multiple bonds.", "method": {"program": "PySCF 2.15.1, in Gaussian basis sets with density fitting. Elements beyond Kr have scalar-relativistic core potentials, and lighter ones no relativity.", "search": "The learned potential OrbMol-v2 searched each molecule's shapes, conformers and spins. It sought the path from random guesses with the bonds half made, and by drawing the free molecules together, and followed each saddle down on both sides. Isomers of one complex are taken to interconvert freely.", "structures": "The lowest few forms of each molecule and the lowest path's saddles were relaxed in ωB97X-D3(BJ), in def2-TZVP with def2-SVP on C and H. So were that path's intermediates, and the reactants' complex and the deepest one where the potential binds them by over 34 kJ/mol, in one whole spin. That functional also gave the harmonic vibrations (by finite differences), the dipoles, the Mayer bond orders and the Hirshfeld charges, whose free atoms are spherical, spin-restricted Hartree–Fock ones.", "energies": "Single points on those structures in def2-TZVPD, with no counterpoise correction. ωB97M-V is the main method, and each molecule has the spin that is lowest in it. Open shells are unrestricted, and so is a singlet saddle, pair's complex or molecule with a partly filled d shell, where ωB97X-D3(BJ) finds that lower. Those states were tested for stability only in that functional, from which the others start. The d⁰ molecules of Cr, Ru and Os were tested too, unless a doubt says otherwise, but are taken as open shells only where all four functionals prefer that by 8 kJ/mol or more, since exact exchange favours it. Other singlet molecules are restricted and untested. r²SCAN has no exact exchange, and usually puts barriers too low. Spin–orbit coupling is left out, but for the levels of free O, OH and halogen atoms, which are from separate first-order PBE0 runs in our DFT code.", "thermal_terms": "Ideal gases at 1 bar, of rigid rotors with unscaled harmonic vibrations, each in one conformer. The entropy of modes under about 100 cm⁻¹ is damped by Grimme's formula. All the methods share these terms.", "rates": "Transition-state theory from the free reactants over each saddle, with Eckart's tunnelling. That is in series with their meeting, as hard spheres 5 Å across, and with the products' parting, by detailed balance with such a meeting (or for a single product, with its falling apart at kT/h). They're forward rates, in the limit of high pressure, with any complex in a steady state. An error of 10 kJ/mol changes one eightfold at 300 °C. The shared entropies' error can be tenfold too, and isn't in the spread."}, "known_errors": ["Against measurements on small molecules, ωB97M-V missed three of our five marks. Its reaction enthalpies are off by 7 kJ/mol on average (8%) in 27 cases with no transition metal, which passed, and by 20 (24%) in 14 with one, which missed. Its 16 rates of abstraction are off threefold on average, which passed. Its 12 other rates are off twentyfold, and their changes between like cases by 106%, which missed. The worst are its only two of transition metals: Ti(NMe2)4 with NH3 is ten million times too slow, for no known reason, and Fe(CO)4 with H2, which changes spin, 20,000 times too fast. Its 20 activation energies are off by 7 kJ/mol (42%), which missed. In that order CCSD(T), which lacks that Ti case, is off by 6%, 16%, elevenfold, eightfold and 21%. Four more cases have no calculated rate. Nearly all the rates are of silanes and germanes, and none is of Mo, W, Ru, Rh or Ir, nor of an exchange between centres, a silylation, an addition to an oxo or a transfer of O.", "In 47 random cases with a rate, most of them small, a separate search from other random starts gave one over ten times higher in 1 (2%), by 300,000 times, and over ten times lower in 2.", "DFT refines only the potential's lowest saddle for a stage, unless that fails. ", "No site's model was checked against a measurement on a surface. So a small difference between two sites may be chance."], "caution": "Some of these results are doubtful; see the notes after them.", "molecules": {"CoCp(CO)": {"spin": "triplet", "charges_e": ["Co +0.15"], "dipole_D": 1.0, "symmetry_number": 1}, "Si(CH3)(OSiH3)3": {"spin": "singlet", "reacting_bonds": ["Si–C 1.84 Å, order 1.22"], "charges_e": ["Si +0.57"], "dipole_D": 0.15, "symmetry_number": 3}, "Co(Si(OSiH3)3)(CH3)Cp(CO)": {"spin": "singlet", "reacting_bonds": ["Co–Si 2.18 Å, order 0.83", "Co–C 1.98 Å, order 0.93"], "charges_e": ["Co +0.02"], "dipole_D": 2.98, "symmetry_number": 1}}, "the_parted_bond_in_the_product": "Si–C 2.72 Å, order 0.14", "reaction_enthalpy_at_298_K_kJ_mol": {"ωB97M-V": 6.8, "PW6B95-D3(BJ)": 13.1, "PBE0-D3(BJ)": 7.9, "r²SCAN-D4": -47.7, "range": "60.8 kJ/mol, 322% of their mean size", "signs": "differ"}, "of_which_zero_point_kJ_mol": 11.2, "reaction_entropy_at_298_K_J_mol_K": -220.5, "ωB97M-V_reaction_free_energy_at_1_bar_kJ_mol": {"100 °C": 89.4, "200 °C": 111.7, "300 °C": 133.8, "400 °C": 155.9}, "paths": [{"whole_spin": "singlet", "tries": 224, "path": "The lowest found. A lower one may exist.", "stages": [{"saddle_between": "the reactants' complex and the product, by descents on the potential, whose saddle is like this one", "imaginary_mode_cm-1": "163i", "enthalpy_over_the_free_reactants_at_298_K_kJ_mol": {"ωB97M-V": 58.0, "PW6B95-D3(BJ)": 55.3, "PBE0-D3(BJ)": 59.9, "r²SCAN-D4": 20.1, "range": "39.8 kJ/mol, 82% of their mean size", "signs": "agree"}, "of_which_zero_point_kJ_mol": 9.0, "entropy_at_298_K_J_mol_K": -237.1, "parting": ["Si–C 1.95 Å, order 0.81"], "forming": ["Co–Si 2.43 Å, order 0.44", "Co–C 2.13 Å, order 0.44"], "other_bonds_between_the_two": ["Co–H 1.86 Å, order 0.15"], "charge_on_the_first_reactants_atoms_e": 0.09, "structure_Å": "Co 0.00 0.00 0.00; C 0.78 -0.84 -1.70; H 0.24 -0.97 -2.64; C 1.60 0.26 -1.35; H 1.80 1.15 -1.95; C 2.07 0.01 -0.03; H 2.68 0.70 0.56; C 1.67 -1.30 0.38; H 1.90 -1.78 1.33; C 0.84 -1.82 -0.63; H 0.33 -2.78 -0.63; C -1.71 -0.31 -0.22; O -2.83 -0.54 -0.35; C -0.29 1.28 1.68; H 0.48 1.86 2.21; H -1.26 1.42 2.15; H -0.01 0.21 1.85; Si -0.36 2.40 0.08; O 1.15 3.05 -0.02; Si 1.78 4.16 -1.04; H 3.17 4.46 -0.60; H 1.83 3.62 -2.43; H 0.98 5.41 -1.04; O -1.35 3.53 0.78; Si -2.45 4.51 0.08; H -3.59 3.73 -0.48; H -2.97 5.42 1.14; H -1.85 5.34 -1.00; O -0.99 2.46 -1.44; Si -1.18 1.87 -2.95; H -1.95 0.60 -2.94; H 0.12 1.63 -3.61; H -1.93 2.88 -3.73"}]}, {"whole_spin": "triplet", "tries": 276, "path": "None was found, which doesn't show that the reaction is slow.", "lowest_complexes_found": [{"what": "the reactants' complex", "enthalpy_over_the_free_reactants_at_298_K_kJ_mol": {"ωB97M-V": -38.0, "PW6B95-D3(BJ)": -37.3, "PBE0-D3(BJ)": -34.3, "r²SCAN-D4": -34.4, "range": "3.7 kJ/mol, 10% of their mean size", "signs": "agree"}, "entropy_at_298_K_J_mol_K": -177.4, "parting": ["Si–C 1.84 Å, order 1.23"], "forming": ["Co–Si 3.29 Å, order 0.02", "Co–C 3.32 Å, order 0.02"], "other_bonds_between_the_two": ["Co–O 2.28 Å, order 0.14"], "charge_on_the_first_reactants_atoms_e": -0.09, "spin_on_them": 1.94}]}], "rates": {"whole_spin": "singlet", "caution": "Some of these results are doubtful; see the notes after them.", "°C": [100, 200, 300, 400], "log10_rate_constant_cm3_per_molecule_and_s": {"ωB97M-V": [-26.9, -25.0, -23.7, -22.8], "PW6B95-D3(BJ)": [-26.5, -24.7, -23.5, -22.6], "PBE0-D3(BJ)": [-27.2, -25.2, -23.9, -22.9], "r²SCAN-D4": [-21.6, -20.8, -20.2, -19.8], "range": [5.6, 4.4, 3.7, 3.1]}, "ωB97M-V_log10_chance_per_collision": [-17.3, -15.4, -14.2, -13.3], "ωB97M-V_limited_at_300_°C_by": "a saddle", "ωB97M-V_tunnelling_factor_at_the_highest_saddle": [1.0, 1.0, 1.0, 1.0], "notes_on_the_results": {"caution": ["The triplet path has no rate, and may lie lower, so the real rate may be far higher than the one given."]}}, "doubts": ["Some of these results are doubtful; see the notes after them."], "notes_on_the_results": {"caution": ["No triplet minimum was found for Co(Si(OSiH3)3)(CH3)Cp(CO). In ωB97X-D3(BJ) every such start rearranged, the best to a form at least 33 kJ/mol lower, in which a new C–Si bond has formed and a ligand has left the Co. So the values below are for a high-lying singlet, and not for what the pair would really form."], "doubts": ["In ωB97X-D3(BJ) Co(Si(OSiH3)3)(CH3)Cp(CO) has a triplet form at least 33 kJ/mol lower, in which a new C–Si bond has formed and a ligand has left the Co, so it may not last.", "The rate is the singlet path's, which the reactants in their lowest spins can reach only by a change of spin. That crossing wasn't calculated, and can make it far slower.", "The triplet path has no rate, and may lie lower, so the real rate may be far higher than the one given."]}, "run_times": ["search over shapes, conformers and spins, with the learned potential OrbMol-v2, 2 runs (13 to 20 atoms): 54 to 109 s each on 4 vCPUs (AMD EPYC).", "ωB97X-D3(BJ) relaxations and vibrations, and single points in four functionals, in PySCF (13 atoms): 1,400 s on 8 vCPUs (AMD EPYC).", "ωB97X-D3(BJ) relaxations and vibrations, and single points in four functionals, in PySCF (20 atoms): 697 s on 16 vCPUs (AMD EPYC).", "search over shapes, conformers and spins, with the learned potential OrbMol-v2 (33 atoms): 413 s on 16 vCPUs (AMD EPYC).", "ωB97X-D3(BJ) relaxations and vibrations, and single points in four functionals, in PySCF (33 atoms): 8,857 s on 32 vCPUs (AMD EPYC).", "search for a reaction's path, with the learned potential OrbMol-v2, 4 runs (33 atoms): 1,754 to 3,290 s each on 16 vCPUs (AMD EPYC).", "ωB97X-D3(BJ) saddle search and vibrations, and single points in four functionals, in PySCF (33 atoms): 6,278 s on 32 vCPUs (AMD EPYC).", "ωB97X-D3(BJ) relaxation of a complex, its vibrations, and single points in four functionals, in PySCF (33 atoms): 12,601 s on 32 vCPUs (AMD EPYC)."]}